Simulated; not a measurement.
{"formula": "CaPdAu5", "space_group": "I-4m2", "property": "plasma frequency and Fermi velocity", "method": {"name": "r²SCAN", "program": "The DFT code and BoltzTraP2 26.3.1", "known_error": "In our tests on 28 metals, its plasma frequencies missed the measured ones by 13% in the median and were mostly too high, most of all in the magnets Fe and FeSn, at 1.7 and 2.6 times the measured."}, "notes": ["BoltzTraP2 interpolated the bands from 150 irreducible k-points. The sums over the Fermi surface are at 300 K, without spin–orbit coupling. The plasma frequency is Drude's, unscreened. All electrons are taken to have one mean free path λ, which isn't calculated. Correlations that make electrons heavier are left out."], "structure": {"cell": {"a": 7.016, "c": 5.412}, "sites": [["Ca", "2a", 0, 0, 0], ["Pd", "2c", 0, 0.5, 0.25], ["Au", "2d", 0, 0.5, 0.75], ["Au", "8g", 0.3019, 0.3019, 0]], "relaxed_in": "r²SCAN", "starting_structure": "a guess, made by putting other elements into another crystal's structure, and relaxing or resizing it with learned potentials"}, "values": {"plasma_frequency_eV": 5.05, "rms_fermi_velocity_1e5_m_per_s": 8.12, "resistivity_times_mean_free_path_1e-16_ohm_m2": 16.6, "lowest_plasma_frequency_eV": 3.98, "highest_plasma_frequency_eV": 5.5, "resistivity_times_mean_free_path_along_best_axis_1e-16_ohm_m2": 14.2, "resistivity_times_mean_free_path_along_worst_axis_1e-16_ohm_m2": 25.4}, "ground_state": {"method": "r²SCAN", "program": "dft", "energy_above_hull_meV_per_atom": 0, "magnetic_order": "none"}, "notes_on_the_results": {"notes": ["The plasma frequency is 5.50 eV in the ab plane and 3.98 along c, with a root mean square of 5.05. On their own k-mesh, these sums have 0.28 states per eV and atom at the Fermi level.", "The resistivity times λ is 14.2 × 10⁻¹⁶ Ω m² in the ab plane and 25.4 along c, with a harmonic mean of 16.6."]}, "run_times": {"this_property": ["r²SCAN single point with band energies, 2 runs (7 atoms, 320 k-points): 26 s (bands at 75 k-points) and 30 s (bands at 150 k-points) on 4 vCPUs (AMD EPYC).", "r²SCAN single point with band energies (7 atoms, 320 k-points, bands at 320 k-points): 20 s on 16 vCPUs (AMD EPYC).", "BoltzTraP2, band interpolation and Boltzmann transport, 2 runs (7 atoms, 4 bands): 9 s (75 irreducible k-points) and 9 s (150 irreducible k-points) on 4 vCPUs (Intel Xeon).", "Together these used 10 vCPU-minutes."]}}